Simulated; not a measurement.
{"material": "P-6m2 TaN(10-11) on P-3m1 Ge₂Sb₂Te₅(0001)", "family": "metals on semiconductors and insulators", "design": {"substrate": "Ge2Sb2Te5", "film": "TaN P-6m2", "fit": 1}, "method": "One abrupt interface between two stoichiometric slabs in vacuum, at 0 K, with the film strained to the substrate. Indices are on the axes of each space group's standard setting. Each crystal was relaxed beforehand in r²SCAN+rVV10 in VASP. The learned potential PET-MAD ranked its faces and endings, and with D3 chose the arrangement, and but for magnetic metals and some other magnets set the film's thinning and inner displacements and each slab's far face, which DFT holds as they are. r²SCAN+rVV10 in our DFT code (PAW, 480 eV, dipole correction) relaxed up to 6 Å on each side of the interface, and the same atoms of each slab alone, for up to three pairs of endings. The values are those of the pair with the highest work of separation less the cost of its two cuts, which is the potential's less what the bare slabs gain in DFT. Band edges are those of the unstrained bulk crystals in HSE06, plus any spin–orbit shift from r²SCAN in VASP, lined up by the atoms' potentials in each slab's middle, and followed to the interface along any field there.", "check_against_measurements": {"summary": "The barriers were compared with published measurements on 249 pairs, whatever face was measured and with a pair's two barriers related by its measured gap, and were 0.45 eV off for electrons and 0.53 for holes (root mean square), with the largest misses on wide gaps. Their differences between two substrates under one metal beat predicting none, though for electrons only narrowly without the gaps of over 5 eV, but those between two metals on one substrate didn't: they were 0.44 eV off against 0.38, though 70% of those measured at 0.2 eV or more had the right sign. The works were compared with those of 62 pairs, mostly from liquid drops on ceramics or glass and then raised by 28% (the median by which the solid metals' calculated surface energies exceed their liquids' measured surface tensions), and were 0.76 J/m² too high on average, most of all on nitrides, SiC and diamond, and their differences were worse than predicting none (1.04 against 0.54 J/m²). The dipole is unchecked. Where two metals' barriers were calculated to differ by 0.65 eV or more, the measured difference was typically a third of that, so a ranking of metals is the calculation's, and may not hold in real contacts. The 25 electron barriers that were calculated at 0.6 eV or less, with 1.5 eV or more for holes, were 0.5 eV too low on average. About a fifth of the library was added after this comparison: most of its magnets, ordered alloys and semimetals, every crystal of over 24 atoms, and those with Pr, Nd or a noble gas. Eleven electron barriers with those metals, seven of them Cr's, were then 0.77 eV off, or 0.43 without Cr on BN, which was 2.2 eV too low. Three more were stopped unfinished.", "properties": {"electron barrier": {"bar": "missed, with an error in a change of substrate of 0.63 eV, against a bar of 0.40 and 1.31 for predicting no change", "least_change_taken_as_resolved": "0.65 eV"}, "hole barrier": {"bar": "missed, with an error in a change of substrate of 0.80 eV, against a bar of 0.40 and 1.71 for predicting no change", "least_change_taken_as_resolved": "0.8 eV"}}, "failed": {"a barrier's change between two metals on one substrate": "an error of 0.44 eV, against a bar of 0.40 and 0.38 for predicting no change", "work of separation": "an error in a change of 1.04 J/m², against a bar of 0.45 and 0.54 for predicting no change"}}, "known_limit": "Against measurements of liquid metals on crystals with a gap, this method's works of separation did worse than predicting no change. They are those of ideal, clean faces, and can be many times the measured ones, above all on diamond, SiC and nitrides.", "warnings": ["Spin–orbit coupling may close or invert Ge₂Sb₂Te₅'s gap, which these edges don't allow for, so they may be out by a few tenths of an eV.", "Ge₂Sb₂Te₅ is a small ordered cell, which stands for a crystal whose mixed atoms are usually disordered. Its gap and band edges may differ from a random one's by a few tenths of an eV.", "Nothing tests how far the two crystals would react in time, or whether this interface could be grown. Other faces, endings or oxygen contents can give very different values."], "caution": "Some of these results are doubtful; see the notes after them.", "substrate": {"formula": "Ge2Sb2Te5", "space_group": "P-3m1", "lattice_lengths_A": [4.243, 4.243, 17.33], "face": "(0001)", "cells_in_the_ending": 1, "outer_planes_before_relaxing": "Te, Sb at 1.7 Å", "on_the_relaxed_bare_face": "each element's outermost atom lies at a depth of 0.0 Å for Te, 1.7 Å for Sb and 5.4 Å for Ge", "hse06_gap_eV": 0.33, "r2scan_rvv10_gap_without_spin_orbit_coupling_eV": 0.37, "spin_orbit_coupling_included": true, "bare_ionisation_energy_eV": 4.7, "bare_electron_affinity_eV": 4.36}, "film": {"formula": "TaN", "space_group": "P-6m2", "lattice_lengths_A": [2.931, 2.931, 2.881], "face": "(10-11)", "cells_in_the_ending": 1, "outer_planes_before_relaxing": "Ta, N at 0.3 Å, Ta at 1.9 Å, N at 2.2 Å", "on_the_relaxed_bare_face": "each element's outermost atom lies at a depth of 0.0 Å for Ta and 0.4 Å for N", "note": "The lattice lengths are the unstrained crystal's, and the bare levels the strained film's.", "bare_work_function_eV": 4.85}, "fit": "6 cells of TaN(10-11) on 4 of Ge₂Sb₂Te₅(0001), with [10-1-2] along [1-100], in 62.4 Å² and 156 atoms; the film is strained by −3.5% and −4.3% in the plane and +2.3% along its normal", "values": {"electron_barrier_eV": -0.14, "hole_barrier_eV": 0.47, "work_of_separation_J_per_m2": 1.76, "shortest_distance_across_A": 2.74, "interface_dipole_eV": 0.63}, "standard_errors": {"electron_barrier_eV": 0.2, "hole_barrier_eV": 0.2, "interface_dipole_eV": 0.2}, "definitions": {"electron_barrier_eV": "The substrate's conduction edge less the Fermi level.", "hole_barrier_eV": "The Fermi level less the substrate's valence edge.", "work_of_separation_J_per_m2": "The energy to part the interface into two relaxed slabs, with the film still strained.", "shortest_distance_across_A": "The shortest distance between an atom of the substrate and one of the film.", "interface_dipole_eV": "How far joining raises the film's levels against the substrate's, from where a common vacuum level puts them.", "standard_errors": "Rough allowances for tied endings, a field in a slab, charge in r²SCAN's bands or a semimetal's gap on the k-mesh. They aren't statistical, and leave out the method's own error."}, "search": ["the learned potential PET-MAD, with D3's dispersion, relaxed 32 placings, and has a work of separation of 1.99 J/m² for this one", "Ge₂Sb₂Te₅ ends, before relaxing and in one cell of its face, in Te, Sb at 1.7 Å", "TaN ends, before relaxing and in one cell of its face, in Ta, N at 0.3 Å, Ta at 1.9 Å, N at 2.2 Å"], "other_endings": [], "bonding": "shortest distance across 2.74 Å (Ta–Te, the film's atom first); contacts within 1.17 times their covalent radii and 0.7 Å of both atoms' shortest: Ta–Te 11.2 per nm² at 2.74–3.24 Å", "structure": {"cell_A": [[0.0, 7.35, 0.0], [-8.487, 0.0, 0.0], [0.0, 0.0, 60.48]], "symbols": "Te Sb Te Ge Te Ge Te Sb Te Te Sb Te Ge Te Ge Te Sb Te Te Sb Te Ge Te Ge Te Sb Te Te Sb Te Ge Te Ge Te Sb Te Te Sb Te Ge Te Ge Te Sb Te Te Sb Te Ge Te Ge Te Sb Te Te Sb Te Ge Te Ge Te Sb Te Te Sb Te Ge Te Ge Te Sb Te N Ta N Ta N Ta N Ta N Ta N Ta N Ta N Ta N Ta N Ta N Ta N Ta N Ta N Ta N Ta N Ta N Ta N Ta N Ta N Ta N Ta N Ta N Ta N Ta N Ta N Ta N Ta N Ta N Ta N Ta N Ta N Ta N Ta N Ta N Ta N Ta N Ta N Ta N Ta N Ta N Ta N Ta", "substrate_atoms": 72, "positions_from_the_learned_potential_A": [[-2.12, 1.23, 7.17], [-4.24, 0.0, 8.88], [-4.24, 2.45, 10.89], [-2.12, 1.22, 12.55], [-4.24, -0.0, 14.27], [-4.24, 2.45, 15.99], [-2.12, 1.22, 17.65], [-4.24, -0.0, 19.68], [-4.24, 2.45, 21.38], [-2.12, 1.22, 24.49], [-4.24, -0.0, 26.19], [-4.24, 2.45, 28.22], [-2.12, 1.22, 29.88], [-4.24, -0.0, 31.6], [-4.24, 2.45, 33.32], [-2.13, 1.29, 35.07], [-4.22, 0.06, 36.96], [-4.07, 2.42, 38.87], [-4.24, 4.9, 7.17], [-6.36, 3.68, 8.88], [-6.36, 6.13, 10.89], [-4.24, 4.9, 12.55], [-6.36, 3.67, 14.27], [-6.36, 6.12, 15.99], [-4.24, 4.9, 17.65], [-6.36, 3.67, 19.68], [-6.36, 6.12, 21.38], [-4.24, 4.9, 24.49], [-6.36, 3.67, 26.19], [-6.36, 6.12, 28.22], [-4.24, 4.9, 29.88], [-6.36, 3.67, 31.6], [-6.36, 6.12, 33.32], [-4.28, 4.89, 35.1], [-6.37, 3.65, 36.99], [-6.36, 6.09, 38.68], [-6.36, 1.23, 7.17], [-8.48, 0.0, 8.88], [-8.48, 2.45, 10.89], [-6.36, 1.22, 12.55], [0.0, 0.0, 14.27], [0.0, 2.45, 15.99], [-6.36, 1.22, 17.65], [0.0, 0.0, 19.68], [0.0, 2.45, 21.38], [-6.36, 1.22, 24.49], [0.0, 0.0, 26.19], [0.0, 2.45, 28.22], [-6.36, 1.22, 29.88], [0.0, 0.0, 31.6], [0.0, 2.45, 33.32], [-6.37, 1.16, 35.12], [-0.04, 0.06, 36.96], [-0.19, 2.41, 38.88], [-8.48, 4.9, 7.17], [-2.12, 3.68, 8.88], [-2.12, 6.13, 10.89], [0.0, 4.9, 12.55], [-2.12, 3.67, 14.27], [-2.12, 6.12, 15.99], [0.0, 4.9, 17.65], [-2.12, 3.67, 19.68], [-2.12, 6.12, 21.38], [0.0, 4.9, 24.49], [-2.12, 3.67, 26.19], [-2.12, 6.12, 28.22], [0.0, 4.9, 29.88], [-2.12, 3.67, 31.6], [-2.12, 6.12, 33.32], [-8.46, 4.89, 35.1], [-2.12, 3.83, 36.9], [-2.13, 6.11, 38.98], [-4.96, 6.5, 53.31], [-3.54, 0.66, 53.06], [-4.96, 1.17, 51.43], [-4.96, 6.42, 51.13], [-3.54, 6.92, 49.49], [-4.96, 1.14, 49.19], [-3.54, 1.63, 47.58], [-3.54, 6.88, 47.24], [-4.95, 0.01, 45.65], [-3.54, 1.59, 45.31], [-3.53, 5.74, 43.69], [-4.95, 7.32, 43.37], [-3.55, 0.42, 41.8], [-2.12, 2.02, 41.3], [-6.37, 2.82, 53.31], [-4.95, 4.33, 53.06], [-6.37, 4.85, 51.43], [-6.37, 2.75, 51.13], [-4.96, 3.24, 49.49], [-6.37, 4.81, 49.19], [-4.96, 5.3, 47.58], [-4.96, 3.2, 47.24], [-6.37, 3.69, 45.65], [-4.95, 5.26, 45.31], [-4.95, 2.06, 43.71], [-6.37, 3.65, 43.37], [-4.96, 4.11, 41.82], [-3.55, 5.7, 41.4], [-7.79, 6.5, 53.31], [-6.37, 0.66, 53.06], [-7.79, 1.17, 51.43], [-7.79, 6.42, 51.13], [-6.37, 6.92, 49.49], [-7.79, 1.14, 49.19], [-6.37, 1.63, 47.58], [-6.37, 6.88, 47.24], [-7.79, 0.01, 45.65], [-6.37, 1.59, 45.31], [-6.37, 5.74, 43.71], [-7.79, 7.32, 43.37], [-6.37, 0.44, 41.83], [-4.97, 2.03, 41.43], [-0.71, 2.82, 53.31], [-7.78, 4.33, 53.06], [-0.71, 4.85, 51.43], [-0.71, 2.75, 51.13], [-7.79, 3.24, 49.49], [-0.71, 4.81, 49.19], [-7.79, 5.3, 47.58], [-7.79, 3.2, 47.24], [-0.71, 3.69, 45.64], [-7.79, 5.26, 45.31], [-7.79, 2.06, 43.71], [-0.72, 3.64, 43.35], [-7.78, 4.11, 41.82], [-6.37, 5.72, 41.41], [-2.13, 6.5, 53.31], [-0.71, 0.66, 53.06], [-2.13, 1.17, 51.43], [-2.13, 6.42, 51.13], [-0.71, 6.92, 49.49], [-2.13, 1.14, 49.19], [-0.71, 1.63, 47.58], [-0.71, 6.88, 47.24], [-2.13, 0.01, 45.64], [-0.71, 1.59, 45.31], [-0.72, 5.73, 43.69], [-2.13, 7.32, 43.34], [-0.7, 0.42, 41.81], [-7.77, 2.03, 41.43], [-3.54, 2.82, 53.31], [-2.12, 4.33, 53.06], [-3.54, 4.85, 51.43], [-3.54, 2.75, 51.13], [-2.13, 3.24, 49.49], [-3.54, 4.81, 49.19], [-2.13, 5.3, 47.58], [-2.13, 3.2, 47.24], [-3.54, 3.69, 45.64], [-2.13, 5.26, 45.3], [-2.13, 2.06, 43.7], [-3.53, 3.64, 43.35], [-2.12, 4.07, 41.79], [-0.7, 5.69, 41.4]], "relaxed_positions_A": [[-2.12, 1.23, 7.17], [-4.24, 0.0, 8.88], [-4.24, 2.45, 10.89], [-2.12, 1.22, 12.55], [-4.24, 0.0, 14.27], [-4.24, 2.45, 15.99], [-2.12, 1.22, 17.65], [-4.24, 0.0, 19.68], [-4.24, 2.45, 21.38], [-2.12, 1.22, 24.49], [-4.24, 0.0, 26.19], [-4.24, 2.45, 28.22], [-2.12, 1.22, 29.88], [-4.24, 0.0, 31.6], [-4.24, 2.45, 33.32], [-2.12, 1.28, 34.91], [-4.21, 0.05, 36.97], [-4.13, 2.41, 38.88], [-4.24, 4.9, 7.17], [-6.36, 3.68, 8.88], [-6.36, 6.13, 10.89], [-4.24, 4.9, 12.55], [-6.36, 3.67, 14.27], [-6.36, 6.12, 15.99], [-4.24, 4.9, 17.65], [-6.36, 3.67, 19.68], [-6.36, 6.12, 21.38], [-4.24, 4.9, 24.49], [-6.36, 3.67, 26.19], [-6.36, 6.12, 28.22], [-4.24, 4.9, 29.88], [-6.36, 3.67, 31.6], [-6.36, 6.12, 33.32], [-4.23, 4.89, 35.02], [-6.37, 3.7, 37.03], [-6.37, 6.14, 38.74], [-6.36, 1.23, 7.17], [-8.48, 0.0, 8.88], [-8.48, 2.45, 10.89], [-6.36, 1.22, 12.55], [0.0, 0.0, 14.27], [0.0, 2.45, 15.99], [-6.36, 1.22, 17.65], [0.0, 0.0, 19.68], [0.0, 2.45, 21.38], [-6.36, 1.22, 24.49], [0.0, 0.0, 26.19], [0.0, 2.45, 28.22], [-6.36, 1.22, 29.88], [0.0, 0.0, 31.6], [0.0, 2.45, 33.32], [-6.37, 1.17, 35.13], [-0.04, 0.05, 36.97], [-0.14, 2.41, 38.89], [-8.48, 4.9, 7.17], [-2.12, 3.68, 8.88], [-2.12, 6.13, 10.89], [0.0, 4.9, 12.55], [-2.12, 3.67, 14.27], [-2.12, 6.12, 15.99], [0.0, 4.9, 17.65], [-2.12, 3.67, 19.68], [-2.12, 6.12, 21.38], [0.0, 4.9, 24.49], [-2.12, 3.67, 26.19], [-2.12, 6.12, 28.22], [0.0, 4.9, 29.88], [-2.12, 3.67, 31.6], [-2.12, 6.12, 33.32], [-8.5, 4.9, 35.01], [-2.12, 3.81, 36.87], [-2.13, 6.07, 39.03], [-4.95, 6.48, 53.41], [-3.54, 0.64, 53.16], [-4.95, 1.16, 51.53], [-4.95, 6.41, 51.23], [-3.54, 6.91, 49.59], [-4.95, 1.12, 49.29], [-3.54, 1.61, 47.68], [-3.54, 6.86, 47.34], [-4.95, 0.0, 45.72], [-3.54, 1.58, 45.39], [-3.54, 5.73, 43.76], [-4.95, 7.32, 43.44], [-3.54, 0.43, 41.88], [-2.12, 2.04, 41.41], [-6.37, 2.81, 53.41], [-4.95, 4.32, 53.16], [-6.37, 4.84, 51.53], [-6.37, 2.74, 51.23], [-4.95, 3.23, 49.59], [-6.37, 4.8, 49.29], [-4.95, 5.29, 47.68], [-4.95, 3.19, 47.34], [-6.37, 3.68, 45.72], [-4.95, 5.25, 45.4], [-4.95, 2.06, 43.79], [-6.37, 3.64, 43.44], [-4.95, 4.11, 41.89], [-3.56, 5.72, 41.45], [-7.78, 6.48, 53.41], [-6.36, 0.64, 53.16], [-7.78, 1.16, 51.53], [-7.78, 6.41, 51.23], [-6.37, 6.91, 49.59], [-7.78, 1.12, 49.29], [-6.37, 1.61, 47.68], [-6.37, 6.86, 47.34], [-7.78, 0.0, 45.72], [-6.37, 1.58, 45.4], [-6.37, 5.74, 43.78], [-7.78, 7.32, 43.44], [-6.37, 0.43, 41.91], [-4.96, 2.04, 41.47], [-0.71, 2.81, 53.41], [-7.78, 4.32, 53.16], [-0.71, 4.84, 51.53], [-0.71, 2.74, 51.23], [-7.78, 3.23, 49.59], [-0.71, 4.8, 49.29], [-7.78, 5.29, 47.68], [-7.78, 3.19, 47.34], [-0.71, 3.68, 45.72], [-7.78, 5.25, 45.4], [-7.78, 2.06, 43.79], [-0.71, 3.64, 43.43], [-7.78, 4.11, 41.89], [-6.37, 5.72, 41.47], [-2.13, 6.48, 53.41], [-0.71, 0.64, 53.16], [-2.12, 1.16, 51.53], [-2.12, 6.41, 51.23], [-0.71, 6.91, 49.59], [-2.12, 1.12, 49.29], [-0.71, 1.61, 47.68], [-0.71, 6.86, 47.34], [-2.12, 0.0, 45.71], [-0.71, 1.58, 45.39], [-0.71, 5.73, 43.76], [-2.12, 7.31, 43.42], [-0.71, 0.43, 41.88], [-7.77, 2.04, 41.47], [-3.54, 2.81, 53.41], [-2.12, 4.32, 53.16], [-3.54, 4.84, 51.53], [-3.54, 2.74, 51.23], [-2.13, 3.23, 49.59], [-3.54, 4.8, 49.29], [-2.12, 5.29, 47.68], [-2.12, 3.19, 47.34], [-3.54, 3.68, 45.72], [-2.12, 5.25, 45.39], [-2.12, 2.06, 43.76], [-3.54, 3.64, 43.43], [-2.12, 4.09, 41.87], [-0.69, 5.72, 41.45]], "largest_force_eV_per_A": 0.046}, "notes_on_the_results": {"warnings": ["The Fermi level has reached r²SCAN's own conduction band, whose carriers hold it back, so the barriers are less sure. The edges are read just behind the relaxed atoms.", "A negative barrier's size isn't reliable, since the edges were corrected after the charge had settled, and the k-mesh misses the band's extremum. It means that there is little or no barrier, and that the other is about the gap."]}, "run_times": ["structure search with the learned potential PET-MAD and D3 (156 atoms): 160 s on 16 vCPUs (Intel Xeon).", "r²SCAN+rVV10 potentials and edges of a bulk crystal in our DFT code (9 atoms): 9 s on 16 vCPUs (AMD EPYC).", "HSE06 band edges of a bulk crystal in our DFT code (9 atoms): 17 s on 16 vCPUs (AMD EPYC).", "r²SCAN+rVV10 relaxation of a slab in our DFT code, 3 runs (72 to 156 atoms): 46 to 432 s each on 16 vCPUs (AMD EPYC).", "r²SCAN+rVV10 single point of a slab in our DFT code, 3 runs (72 to 156 atoms): 68 to 667 s each on 16 vCPUs (AMD EPYC, Intel Xeon)."]}